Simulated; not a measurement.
{"series": "Adsorption of PH3 on β-Ga₂O₃(010)", "what_changes": "how the surface is ended", "about": "These values are gathered from the members' own records, and the series may have further members that aren't given here. A pair of members is compared in the methods that have both. The methods disagree on it if two put it in opposite orders, each by more than any stated margin, and it's otherwise too close to tell if one is within that margin. Signs are counted likewise. A percentage is null where the mean size is within the margin. Agreement between methods doesn't show that they're right.", "quantities": [{"quantity": "adsorption energy, in eV", "methods_and_checks": ["Plane-wave PAW DFT, with one adsorbate in a periodic slab's cell. A learned potential proposed the poses, r²SCAN+rVV10 relaxed the best, and the other functionals took its lowest structure, which they relaxed again on metals and left as it was elsewhere, so another form may be lower in them. Each value is for the lowest structure found in which the adsorbate stays whole, counted from the clean slab and the free adsorbate, and is negative for binding. A member that reacted in every start, or in effect in its lowest structure, is missing. Reactions weren't searched for and no barrier was calculated, so a member with no remark on a lower product may be only metastable too. Members can also differ in their cell, as each one's coverage shows, and unlike surfaces in their slab's thickness and in how fully they're ended."], "members": [{"member": "bare β-Ga₂O₃(010)", "note": "0.7 per nm²; P bonded to the surface's Ga at 2.42 Å; counted from a metastable form of the clean slab; its class is unchecked against measurements", "r²SCAN+rVV10": -1.25, "rev-vdW-DF2": -1.09, "RPBE-D3": -1.03, "HSE06-D3": -1.28, "ωB97M-V": -1.17}, {"member": "fluorinated β-Ga₂O₃(010), with 2.9 terminal F and 8.7 bridging F per nm²", "note": "0.7 per nm²; P bonded to the surface's Ga at 2.36 Å, with 1 Ga–F bond of the slab opened; counted from a metastable form of the clean slab; its class is unchecked against measurements", "r²SCAN+rVV10": -1.47, "rev-vdW-DF2": -1.3, "RPBE-D3": -1.17, "HSE06-D3": -1.5, "ωB97M-V": -1.36}, {"member": "hydroxylated β-Ga₂O₃(010), with 5.8 terminal OH and 5.8 bridging OH per nm²", "note": "0.7 per nm²; P partly bonded to the surface's Ga at 2.83 Å; counted from a metastable form of the clean slab; its class is unchecked against measurements", "r²SCAN+rVV10": -0.47, "rev-vdW-DF2": -0.35, "RPBE-D3": -0.34, "HSE06-D3": -0.5, "ωB97M-V": -0.45}], "agreement": {"margin": 0.05, "all methods": {"on_each_member's_sign": {"agree": 3, "disagree": 0}, "on_each_pair's_order": {"agree": 3, "disagree": 0}}, "rev-vdW-DF2 against r²SCAN+rVV10": {"on_each_member's_sign": {"agree": 3, "disagree": 0}, "on_each_pair's_order": {"agree": 3, "disagree": 0}, "mean_difference": 0.15, "mean_absolute_difference_as_percent_of_the_mean_size": 14.1, "mean_absolute_difference_in_changes_between_members_as_percent_of_their_mean_size": 5.0}, "RPBE-D3 against r²SCAN+rVV10": {"on_each_member's_sign": {"agree": 3, "disagree": 0}, "on_each_pair's_order": {"agree": 3, "disagree": 0}, "mean_difference": 0.217, "mean_absolute_difference_as_percent_of_the_mean_size": 20.4, "mean_absolute_difference_in_changes_between_members_as_percent_of_their_mean_size": 17.0}, "HSE06-D3 against r²SCAN+rVV10": {"on_each_member's_sign": {"agree": 3, "disagree": 0}, "on_each_pair's_order": {"agree": 3, "disagree": 0}, "mean_difference": -0.03, "mean_absolute_difference_as_percent_of_the_mean_size": 2.8, "mean_absolute_difference_in_changes_between_members_as_percent_of_their_mean_size": 0.0}, "ωB97M-V against r²SCAN+rVV10": {"on_each_member's_sign": {"agree": 3, "disagree": 0}, "on_each_pair's_order": {"agree": 3, "disagree": 0}, "mean_difference": 0.07, "mean_absolute_difference_as_percent_of_the_mean_size": 6.6, "mean_absolute_difference_in_changes_between_members_as_percent_of_their_mean_size": 9.0}}}]}